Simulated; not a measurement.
{"formula": "LaGa3", "space_group": "C2/m", "property": "orbital make-up of the electronic states", "method": {"name": "r²SCAN, with Löwdin's projections of the states", "program": "our DFT code", "known_error": "In our tests on 61 crystals, our DFT code and VASP agreed within 0.05 eV on a centre and 1 point on a share nine times in ten, but another choice of orbitals often changes a share by 10 to 60% of itself, and typically moves a centre by 0.1 eV, or by 0.3 for an early metal's d and 0.7 for a metal's p."}, "notes": ["Our DFT code projects the states on free atoms' orbitals, made orthogonal by Löwdin's method, and our own script averages over energy, so counts and shares are approximate.", "A shell's centre is the mean energy of the middle 80% of its filled states, over all its element's atoms, and its marks are the means around their 10% and 90% points. Its count includes its share of the bonds, so a formally empty shell has one too.", "Energies are from the Fermi level, and states are counted down to −12 eV, or −17 for La 5d, Ga 4s and Ga 4p. A shell may have gaps between its marks, so its centre is a mean and needn't be a level. Weight in a distant band can pull a mark far out, and the centre too.", "Densities of states are of both spins, and are converged to about 5%, except beside narrow peaks and in dips. Those at the Fermi level are averaged over about 0.1 eV, so beside a steep edge they take in its tail.", "The rest of the states lies in shells that aren't named, such as most elements' outer s, or in no orbital, as between the atoms. Most metals' empty p shells aren't projected on, so their neighbours' counts and shares take in part of that weight.", "The d shell of La is wide enough to take in part of the neighbours' states, so its weight in the filled states and at the Fermi level can be too high.", "The f shell of La is empty in the free atom, so its count is mixed in from other states, and its weight in the filled states and at the Fermi level depends much on the projection."], "structure": {"cell": {"a": 11.51, "b": 4.279, "c": 7.29, "beta": 106.34}, "sites": [["La", "4i", 0.1083, 0, 0.2907], ["Ga", "4i", 0.1854, 0, 0.8044], ["Ga", "4i", 0.3941, 0, 0.3977], ["Ga", "4i", 0.3991, 0, 0.042]], "relaxed_in": "r²SCAN", "starting_structure": "a guess, made by putting other elements into another crystal's structure, and relaxing or resizing it with learned potentials"}, "values": {"filled_shells": {"La 5d": {"electrons_per_atom": 2.2, "centre_eV": -2.47, "lower_mark_eV": -7.2, "upper_mark_eV": -0.6}, "La 4f": {"electrons_per_atom": 0.2, "centre_eV": -1.77, "lower_mark_eV": -5.1, "upper_mark_eV": -0.3}, "Ga 4s": {"electrons_per_atom": 1.0, "centre_eV": -6.88, "lower_mark_eV": -9.9, "upper_mark_eV": -3.2}, "Ga 4p": {"electrons_per_atom": 2.0, "centre_eV": -3.34, "lower_mark_eV": -8.1, "upper_mark_eV": -1.1}}, "states_at_the_fermi_level_per_eV_per_atom": 0.19, "mean_states_per_eV_per_atom_in_ranges_from_the_fermi_level": {"−1.5 to 0 eV": 0.33, "−0.3 to 0 eV": 0.16, "0 to 0.3 eV": 0.29, "0 to 1.5 eV": 0.59}, "shares_at_the_fermi_level_percent": {"La 5d": 40, "Ga 4p": 39, "Ga 4s": 9, "La 4f": 9, "the rest": 3}, "states_at_the_fermi_level_per_eV_per_atom_of_its_element": {"La 5d": 0.3, "La 4f": 0.066, "Ga 4s": 0.024, "Ga 4p": 0.098}}, "ground_state": {"method": "r²SCAN", "program": "our DFT code", "energy_above_hull_meV_per_atom": 0, "magnetic_order": "none"}, "notes_on_the_results": {"notes": ["Within 1.5 eV of the Fermi level the density of states, per eV and atom and averaged over about 0.1 eV, is highest (0.99) at +1.45 eV. Within 1.5 eV of the Fermi level it is lowest (0.13) at −0.05 eV."]}, "run_times": {"this_property": ["Our DFT code, r²SCAN single point with density of states (8 atoms, 405 k-points, 2,890-point k-mesh for the density of states): 46 s on 16 vCPUs (AMD EPYC)."]}}